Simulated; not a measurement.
{"series": "Single impacts of Br at 25 eV on bare Si(100), with buckled dimers (p(2×2)), along the normal", "what_changes": "the aim", "about": "These values are gathered from the members' own records, and the series may have further members that aren't given here. A pair of members is compared in the methods that have both. The methods disagree on it if two put it in opposite orders, each by more than any stated margin, and it's otherwise too close to tell if one is within that margin. Signs are counted likewise. A percentage is null where the mean size is within the margin. Agreement between methods doesn't show that they're right.", "quantities": [{"quantity": "the share of its energy that the projectile takes away, in %", "methods_and_checks": ["Each value is from one trajectory of a neutral atom into a slab at rest, by Born–Oppenheimer dynamics in VASP in the functional that is named. It hasn't been checked against measurements. The periodic cells are small, which can change what leaves and the damage. Such cells were tested against much larger ones with Ar, on a learned potential. Where either cell lost an atom off its top, both lost as many in about 70%. The counts of broken bonds differed by 28% of their mean. Bonds are judged by distance."], "members": [{"member": "a point 0.1 Å from the highest Si atom", "note": "In r²SCAN: The Br stays, and once relaxed lies 0.1 Å beneath the host's top, bonded to 2 Si (2.43 to 2.64 Å). Nothing leaves within 395 fs. Its own record lists a doubt.", "r²SCAN": 0.0}, {"member": "point 1 of an evenly scattered sequence", "note": "In r²SCAN: The Br stays, and once relaxed lies 1.8 Å above the host's top, bonded to 1 Si (2.25 Å). Nothing leaves within 700 fs. Its own record lists a doubt.", "r²SCAN": 0.0, "PBEsol": 0.0, "RPBE": 0.0}]}, {"quantity": "the projectile's greatest depth beneath the host's highest atom, in Å", "methods_and_checks": ["Each value is from one trajectory of a neutral atom into a slab at rest, by Born–Oppenheimer dynamics in VASP in the functional that is named. It hasn't been checked against measurements."], "members": [{"member": "a point 0.1 Å from the highest Si atom", "note": "Its own record lists a doubt.", "r²SCAN": 2.05}, {"member": "point 1 of an evenly scattered sequence", "note": "Its own record lists a doubt.", "r²SCAN": 3.4, "PBEsol": 3.59, "RPBE": 3.34}]}, {"quantity": "the greatest kinetic energy of any of the slab's atoms, in eV", "methods_and_checks": ["Each value is from one trajectory of a neutral atom into a slab at rest, by Born–Oppenheimer dynamics in VASP in the functional that is named. It hasn't been checked against measurements."], "members": [{"member": "a point 0.1 Å from the highest Si atom", "note": "Its own record lists a doubt.", "r²SCAN": 19.06}, {"member": "point 1 of an evenly scattered sequence", "note": "Its own record lists a doubt.", "r²SCAN": 5.59, "PBEsol": 6.1, "RPBE": 5.6}]}, {"quantity": "the potential energy at the step with the greatest force on the projectile, in eV", "methods_and_checks": ["Single points in VASP on structures from one r²SCAN trajectory for each member, counted from the slab at rest and the projectile far away. All the methods share those structures, and what an impact leaves is partly chance, so their agreement doesn't make a jump between members a trend. No such energy has been checked against a measurement."], "members": [{"member": "a point 0.1 Å from the highest Si atom", "note": "Its own record lists a doubt.", "r²SCAN": 4.33, "r²SCAN+rVV10": 4.22, "PBEsol": 4.05, "RPBE": 5.02, "HSE06": 4.46}, {"member": "point 1 of an evenly scattered sequence", "note": "Its own record lists a doubt.", "r²SCAN": 1.65, "r²SCAN+rVV10": 1.48, "PBEsol": 1.06, "RPBE": 2.17}], "agreement": {"margin": 0.2, "all methods": {"on_each_member's_sign": {"agree": 2, "disagree": 0}, "on_each_pair's_order": {"agree": 1, "disagree": 0}}, "r²SCAN+rVV10 against r²SCAN": {"on_each_member's_sign": {"agree": 2, "disagree": 0}, "on_each_pair's_order": {"agree": 1, "disagree": 0}, "mean_difference": -0.14, "mean_absolute_difference_as_percent_of_the_mean_size": 4.7, "mean_absolute_difference_in_changes_between_members_as_percent_of_their_mean_size": 2.2}, "PBEsol against r²SCAN": {"on_each_member's_sign": {"agree": 2, "disagree": 0}, "on_each_pair's_order": {"agree": 1, "disagree": 0}, "mean_difference": -0.435, "mean_absolute_difference_as_percent_of_the_mean_size": 14.5, "mean_absolute_difference_in_changes_between_members_as_percent_of_their_mean_size": 11.6}, "RPBE against r²SCAN": {"on_each_member's_sign": {"agree": 2, "disagree": 0}, "on_each_pair's_order": {"agree": 1, "disagree": 0}, "mean_difference": 0.605, "mean_absolute_difference_as_percent_of_the_mean_size": 20.2, "mean_absolute_difference_in_changes_between_members_as_percent_of_their_mean_size": 6.3}}}]}